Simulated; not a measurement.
{"property": "nucleation of a metal on a surface: a small cluster, flat against heaped", "metal": "Ru", "atoms": 4, "substrate": "Ta(110)", "series": ["Ru clusters on Ta(110), by the number of atoms", "Clusters of 4 atoms on Ta(110), by the metal", "Clusters of 4 Ru atoms, by the substrate"], "slab": "The slab was cut from the bulk crystal, and its lowest 48 atoms are held. Its cell has 96 atoms.", "method": "Plane-wave PAW DFT, with a dipole correction, a 3×3 k-mesh and 0.15 eV of Gaussian smearing, from which the energies are extrapolated to none. r²SCAN+rVV10 (cutoff 450 eV) chose the structures. RPBE (420 eV) and PBEsol (420 eV) relaxed those again wherever they give a value, with no wider search. Each of these has its own lattice constant. In the DFT code each final energy had a search for lower electronic states with collinear spins, which doesn't try every magnetic order. There is no spin–orbit, zero-point or thermal term, and no vibrations were calculated. The free atom is in each method's lowest state, which needn't be the real atom's.", "search": "The learned potentials PET-MAD-S v1.6.0 and PET-OMat-S v1.0.0 (with D3) relaxed 216 random, grown and altered starts, and any that split or came within 4.3 Å of its periodic image was dropped. r²SCAN+rVV10 at 450 eV on a 2×2 k-mesh shifted off Γ began to relax 12 of their low structures, and went on with 5, of which 2 had the full settings. A potential also chose some of the relaxations' steps, but every structure here ends on DFT's own forces (at most 0.06 eV/Å, or 0.08 in the other relaxed methods).", "definitions": "A cluster is heaped if an atom sits on top of others, or stands over 1.2 Å above one and clearly further from the slab, so an upright one counts. Any other is called flat, and can be tilted, puckered or even three-dimensional. Either may be a saddle. One under which a bond of the slab has parted counts apart, as reacted. Reactions, alloying and defects weren't searched for. But for their difference, the energies are of the lower of flat and heaped, and a positive binding is a gain.", "known_errors": "This method missed our own marks against measurements. In r²SCAN+rVV10, dimers' binding on metals had a median error of 47% (0.09 eV; always guessing the measured median gives 34%), too strong in 6 of 14, with the right sign in 10 of 11 changes over 0.1 eV. Lone atoms' binding, nearly all on metals, had a median error of 26% (0.53 eV; always guessing the measured median gives 15%), too strong in 21 of 26, with the right sign in 48 of 62 changes over 0.1 eV. Whether the flat cluster of six is the lower gave the observed wetting in 50 of 59 pairs, and wrongly said 'wets' in 9 and 'does not wet' in 0, while guessing that metals alone are wetted gets 50. No nitride, silica or passivated face was among these. A search of twice the effort from another seed, on 25 random pairs of this sort, ended over 0.1 eV lower for 8 of 129 structures and as much higher for 1 (by at most 1.2 eV, or 11% of that one's binding against free atoms). It found 6 forms that the first hadn't, and missed 3. With a denser mesh (and a metal one layer thicker) or a wider sheet, the binding per atom of 12 clusters of four against free atoms moved by at most 0.09 eV (2%). Heaped less flat moved by at most 0.11 eV (10% of its mean size), but for one case whose new search missed the lowest heap, by 2.0 eV.", "energies_eV": {"binding per atom, against lone adatoms": {"r²SCAN+rVV10": -0.12, "RPBE": -0.14, "PBEsol": -0.05}, "binding of the last atom, against a lone adatom": {"r²SCAN+rVV10": -0.07, "RPBE": -0.12, "PBEsol": 0.02}, "energy per atom over the bulk metal": {"r²SCAN+rVV10": -0.12, "RPBE": -0.29, "PBEsol": 0.09}, "binding per atom, against free atoms": {"r²SCAN+rVV10": 6.79, "RPBE": 6.27, "PBEsol": 7.68}, "binding against two clusters, of 2 and 2 atoms": {"r²SCAN+rVV10": 0.05, "RPBE": -0.01, "PBEsol": 0.19}}, "agreement_on_the_sign": {"binding per atom, against lone adatoms": "all 3 methods agree"}, "forms_not_found": {"heaped": "Of the heaped structures that r²SCAN+rVV10 followed, 2 became flat."}, "structures_in_r²SCAN+rVV10": {"surface_cell_ang": [[11.41, -8.07], [7.61, 10.76]], "flat": {"shape": "planar", "raised_atoms": 0, "distances_between_neighbours_ang": [2.81, 2.89, 2.92], "each_atom's_nearest_in_the_slab_ang": ["Ta 2.40, Ta 2.47", "Ta 2.41, Ta 2.44", "Ta 2.41, Ta 2.44", "Ta 2.42, Ta 2.44, Ta 2.76"], "heights_over_the_clean_slab's_highest_atom_but_H_ang": [1.87, 1.79, 1.79, 1.76], "largest_move_of_a_slab_atom_but_H_ang": 0.16, "bader_charge_e": -3.34, "atoms'_Hirshfeld_moments_muB": [0.0, 0.0, 0.0, 0.0], "moment_of_the_cell_muB": 0.0, "work_function_eV": 4.56, "binding_within_the_cluster_lifted_off_and_frozen_eV": 4.53, "binding_of_that_frozen_cluster_to_the_slab_eV": 22.64, "distance_to_its_periodic_image_ang": 7.1, "atoms_from_its_middle_ang": ["Ru 1.87 0.70 0.07", "Ru -3.82 0.65 -0.02", "Ru -0.93 0.70 -0.01", "Ru 2.88 -2.04 -0.04"], "nearest_slab_atoms_ang": ["Ta 0.96 -0.68 -1.67", "Ta -0.01 2.07 -1.77", "Ta -2.89 2.04 -1.75", "Ta 3.83 -0.64 -1.78", "Ta -4.79 -0.69 -1.81", "Ta -1.93 -0.69 -1.75", "Ta 1.88 -3.40 -1.80", "Ta 2.84 2.03 -1.77", "Ta 4.71 -3.35 -1.65", "Ta -5.73 1.99 -1.66"]}}, "lone_adatom": {"binding_against_the_free_atom_eV": {"r²SCAN+rVV10": 6.91, "RPBE": 6.41, "PBEsol": 7.73}, "in_r²SCAN+rVV10": {"each_atom's_nearest_in_the_slab_ang": ["Ta 2.41, Ta 2.41"], "heights_over_the_clean_slab's_highest_atom_but_H_ang": [1.69], "largest_move_of_a_slab_atom_but_H_ang": 0.11, "bader_charge_e": -1.0, "atoms'_Hirshfeld_moments_muB": [0.0], "moment_of_the_cell_muB": 0.0, "work_function_eV": 4.81}}, "free_atom's_unpaired_electrons": {"r²SCAN+rVV10": 4.0, "RPBE": 4.0, "PBEsol": 4.0}, "bulk_metal_cohesive_energy_eV": {"r²SCAN+rVV10": 6.67, "RPBE": 5.98, "PBEsol": 7.77}, "clean_slab_in_r²SCAN+rVV10": {"work_function_eV": 4.99}, "other_runs": "Those of the lone adatom, the clean slab and the other references are in this pair's record of two atoms, and each smaller cluster's in its own.", "run_times": ["search for a cluster's structures on the learned potential PET-MAD-S v1.6.0 (100 atoms): 848 s on 8 vCPUs (AMD EPYC).", "search for a cluster's structures on the learned potential PET-OMat-S v1.0.0 (100 atoms): 472 s on 8 vCPUs (AMD EPYC).", "r²SCAN+rVV10 points of a first look at a cluster (first steps chosen on PET-MAD-S v1.6.0, corrected to them), in the DFT code, 5 runs (100 atoms): 539 to 781 s each on 32 vCPUs (AMD EPYC, Intel Xeon).", "r²SCAN+rVV10 points of a first look at a cluster (first steps chosen on PET-OMat-S v1.0.0, corrected to them), in the DFT code, 7 runs (100 atoms): 387 to 919 s each on 32 vCPUs (AMD EPYC, Intel Xeon).", "r²SCAN+rVV10 points that relax a cluster (first steps chosen on PET-MAD-S v1.6.0, corrected to them), in the DFT code, 2 runs (100 atoms): 925 to 1,021 s each on 8 vCPUs (AMD EPYC).", "r²SCAN+rVV10 points that relax a cluster (first steps chosen on PET-MAD-S v1.6.0, corrected to them), in the DFT code (100 atoms): 4,954 s on 32 vCPUs (AMD EPYC).", "r²SCAN+rVV10 points that relax a cluster, with the search for lower states (first steps chosen on PET-MAD-S v1.6.0, corrected to them), in the DFT code (100 atoms): 2,177 s on 32 vCPUs (AMD EPYC).", "r²SCAN+rVV10 points that relax a cluster, with the search for lower states (first steps chosen on PET-OMat-S v1.0.0, corrected to them), in the DFT code (100 atoms): 1,328 s on 32 vCPUs (AMD EPYC).", "RPBE points that relax a cluster, with the search for lower states (first steps chosen on PET-MAD-S v1.6.0, corrected to them), in the DFT code (100 atoms): 637 s on 32 vCPUs (AMD EPYC).", "PBEsol points that relax a cluster, with the search for lower states (first steps chosen on PET-MAD-S v1.6.0, corrected to them), in the DFT code (100 atoms): 557 s on 32 vCPUs (AMD EPYC).", "r²SCAN+rVV10 single points of a cluster lifted off its slab, with the search for lower states, in the DFT code (4 atoms): 1,141 s on 8 vCPUs (AMD EPYC)."]}